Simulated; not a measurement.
{"formula": "SrGe6N8", "space_group": "Imm2", "property": "lattice thermal conductivity", "of": {"temperature_K": 300}, "method": {"name": "harmonic phonons by finite displacements in r²SCAN", "program": "Our DFT code for the forces and phonopy 4.13 for the interpolation, with our own scripts for the force constants and sums", "known_error": "In our tests of r²SCAN, 11 of 136 crystals with a measured structure had an imaginary mode, and in 7 crystals whose lowest mode was at 20i to 73i cm⁻¹, VASP's lay within 9 cm⁻¹ of it."}, "notes": ["Wavevectors q are in the reciprocal axes of the conventional cell. After ≡ comes the shortest equivalent one.", "The remaining notes are on the crystal's structure and ground state.", "The gap in r²SCAN is typically 20 to 30% too narrow, by our tests."], "caution": "Some of these results are doubtful; see the notes after them.", "values": {"conductivity_W_per_m_K": null}, "structure": {"cell": {"a": 8.277, "b": 9.698, "c": 5.081}, "sites": [["Sr", "2a", 0, 0, 0], ["Ge", "4d", 0, 0.3754, 0.4875], ["Ge", "8e", 0.2054, 0.3406, -0.0003], ["N", "4c", 0.1989, 0, 0.5889], ["N", "4d", 0, 0.3088, 0.1457], ["N", "8e", 0.1871, 0.3096, 0.6407]], "relaxed_in": "r²SCAN", "starting_structure": "a guess, made by putting other elements into another crystal's structure, and relaxing or resizing it with learned potentials"}, "ground_state": {"method": "r²SCAN", "program": "our DFT code", "energy_above_hull_meV_per_atom": 0, "magnetic_order": "none"}, "notes_on_the_results": {"notes": ["No conductivity was calculated, since the Boltzmann equation needs every phonon to be real.", "There are imaginary modes at 1 of the 5 wavevectors that were calculated. The lowest calculated mode is 32i cm⁻¹ at the zone-boundary point q = (0, 0, 1) ≡ (0, 1, 0). It has 61% of its kinetic energy on Ge and 39% on N. N moves furthest. So the crystal would distort at 0 K, unless zero-point motion prevents it. Heat can make such a structure stable, which harmonic phonons can't show."]}, "run_times": {"this_property": ["Our DFT code, r²SCAN single point (15 atoms, 128 k-points): 23 s on 4 vCPUs (AMD EPYC).", "Our DFT code, r²SCAN single point, 112 runs: from 8 s (15 atoms, 128 k-points) to 27 s (30 atoms, 64 k-points) on 16 vCPUs (AMD EPYC), summing to 37 min.", "Our DFT code, r²SCAN DFPT permittivity and Born charges with their ground state (15 atoms, 45 k-points, further k-points of its own for the field's response): 16 s on 16 vCPUs (AMD EPYC).", "phonopy, phonon spectrum and thermal properties from given force constants (15 atoms): 4 s on 4 vCPUs (AMD EPYC).", "phonopy, phonon density of states from given force constants (15 atoms): 3 s on 4 vCPUs (AMD EPYC).", "Together these used 9.9 vCPU-hours."]}}